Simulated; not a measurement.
{"formula": "La2In5Ge", "space_group": "Pbam", "property": "orbital make-up of the electronic states", "method": {"name": "r²SCAN, with Löwdin's projections of the states", "program": "our DFT code", "known_error": "In our tests on 61 crystals, our DFT code and VASP agreed within 0.05 eV on a centre and 1 point on a share nine times in ten, but another choice of orbitals often changes a share by 10 to 60% of itself, and typically moves a centre by 0.1 eV, or by 0.3 for an early metal's d and 0.7 for a metal's p."}, "notes": ["Our DFT code projects the states on free atoms' orbitals, made orthogonal by Löwdin's method, and our own script averages over energy, so counts and shares are approximate.", "A shell's centre is the mean energy of the middle 80% of its filled states, over all its element's atoms, and its marks are the means around their 10% and 90% points. Its count includes its share of the bonds, so a formally empty shell has one too.", "Energies are from the Fermi level, and states are counted down to −12 eV, or −17 for La 5d, In 5s, In 5p, Ge 4s and Ge 4p. A shell may have gaps between its marks, so its centre is a mean and needn't be a level. Weight in a distant band can pull a mark far out, and the centre too.", "Densities of states are of both spins, and are converged to about 5%, except beside narrow peaks and in dips. Those at the Fermi level are averaged over about 0.1 eV, so beside a steep edge they take in its tail.", "The rest of the states lies in shells that aren't named, such as most elements' outer s, or in no orbital, as between the atoms. Most metals' empty p shells aren't projected on, so their neighbours' counts and shares take in part of that weight.", "The d shell of La is wide enough to take in part of the neighbours' states, so its weight in the filled states and at the Fermi level can be too high.", "The f shell of La is empty in the free atom, so its count is mixed in from other states, and its weight in the filled states and at the Fermi level depends much on the projection.", "These states are calculated without spin–orbit coupling, which would split In 5p."], "values": {"filled_shells": {"La 5d": {"electrons_per_atom": 2.5, "centre_eV": -2.24, "lower_mark_eV": -6.2, "upper_mark_eV": -0.4}, "La 4f": {"electrons_per_atom": 0.1, "centre_eV": -1.18, "lower_mark_eV": -4.0, "upper_mark_eV": -0.1}, "In 5s": {"electrons_per_atom": 1.2, "centre_eV": -5.15, "lower_mark_eV": -7.6, "upper_mark_eV": -2.0}, "In 5p": {"electrons_per_atom": 1.8, "centre_eV": -2.65, "lower_mark_eV": -7.0, "upper_mark_eV": -0.5}, "Ge 4s": {"electrons_per_atom": 1.5, "centre_eV": -7.84, "lower_mark_eV": -8.9, "upper_mark_eV": -4.0}, "Ge 4p": {"electrons_per_atom": 2.5, "centre_eV": -2.03, "lower_mark_eV": -5.0, "upper_mark_eV": -0.8}}, "states_at_the_fermi_level_per_eV_per_atom": 0.42, "mean_states_per_eV_per_atom_in_ranges_from_the_fermi_level": {"−1.5 to 0 eV": 0.56, "−0.3 to 0 eV": 0.49, "0 to 0.3 eV": 0.45, "0 to 1.5 eV": 0.55}, "shares_at_the_fermi_level_percent": {"In 5p": 42, "La 5d": 28, "In 5s": 10, "Ge 4p": 8, "La 4f": 6, "Ge 4s": 2, "the rest": 3}, "states_at_the_fermi_level_per_eV_per_atom_of_its_element": {"La 5d": 0.46, "La 4f": 0.11, "In 5s": 0.068, "In 5p": 0.28, "Ge 4s": 0.072, "Ge 4p": 0.28}}, "structure": {"cell": {"a": 6.742, "b": 13.458, "c": 4.627}, "sites": [["La", "4g", 0.2188, 0.384, 0], ["In", "2b", 0, 0, 0.5], ["In", "4g", 0.2207, 0.1312, 0], ["In", "4h", 0.0309, 0.7477, 0.5], ["Ge", "2d", 0, 0.5, 0.5]], "relaxed_in": "r²SCAN", "starting_structure": "a guess, made by putting other elements into a known structure and scaling its cell"}, "ground_state": {"method": "r²SCAN", "program": "our DFT code", "energy_above_hull_meV_per_atom": 29, "magnetic_order": "none"}, "notes_on_the_results": {"notes": ["Within 1.5 eV of the Fermi level the density of states, per eV and atom and averaged over about 0.1 eV, is highest (0.89) at the lower end of that range. Within 1.5 eV of the Fermi level it is lowest (0.41) at +0.75 eV."]}, "run_times": {"this_property": ["Our DFT code, r²SCAN single point with density of states (16 atoms, 144 k-points, 700-point k-mesh for the density of states): 1.7 min on 16 vCPUs (Intel Xeon)."]}}